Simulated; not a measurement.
{"property": "segregation of a dopant, solute or vacancy to a planar fault", "host": "Rh", "host_structure": "fcc", "fault": "top of the slip by 1/6[1 1 -2] on (1 1 1)", "guest": "Ca on a site of Rh", "series": ["Guests on sites of Rh at the top of the slip by 1/6[1 1 -2] on (1 1 1) in fcc Rh"], "definition": "A segregation energy is that of the cell with the guest at a site, less that with it at the reference, 9.9 Å from the fault's middle. A negative one means that the fault binds the guest. The crystal has slipped by 0.56 of the vector, where its energy is highest, so a negative one lowers the barrier to slip.", "method": "r²SCAN, with plane waves and PAW, in a fixed periodic cell of 120 sites, in which the faults lie 22 Å apart and the guest 9.3 Å from its images. The learned potential PET-MAD, which knows no charge, relaxed 15 starts, with the guest or its neighbours pushed off each site. r²SCAN relaxed every atom, from each ideal site, keeping each start's symmetry, with each atomic plane's centre held sideways. The plane waves faded out smoothly about a cutoff of 450 eV, with Gaussian smearing of 0.2 eV, and energies are taken to zero width. It was relaxed on 4×4×1 k-points, and its energy is on 7×7×2. The DFT code's search for lower electronic states ran on each final structure, on the coarser mesh, and included magnetic ones. PBEsol and RPBE repeated the main sites as single points on r²SCAN's structures, at 360 and 360 eV. The structures were scaled by 0.995 for PBEsol and 1.014 for RPBE, which brings the pure host to that functional's own volume. There is no spin–orbit coupling, and no vibration or temperature. Neighbours are listed out to 3.28 Å, or to 1.22 times the nearest one's distance if that is more.", "known_errors": "These segregation energies haven't been checked against measurements. Wider or longer cells, or denser k-meshes, moved the energies of ten substitutional solutes in nonmagnetic elemental metals by 0.005 eV (5%) on average, and at most by 0.02. Larger cells weren't tried in compounds. A search with three times the starts and no symmetry changed one of 13 cases drawn at random, none of them an interstitial, by over 0.01 eV. That was Ni in TiN, by 0.06, which can leave its site in several directions. A metal's expansion is an estimate, corrected by the finer mesh's stress and a guessed stiffness, and can differ by 0.05 Å from its relaxed structure's.", "segregation_energy_on_the_site_nearest_the_fault's_middle_eV": {"r2SCAN": -0.292, "PBEsol": -0.295, "RPBE": -0.276}, "agreement": "The methods agree on the sign. They span 0.019, or 7% of their mean size.", "sites": [{"height_ang": -1.14, "segregation_energy_eV": {"r2SCAN": -0.292, "PBEsol": -0.295, "RPBE": -0.276}, "r2SCAN": {"without_the_guest": {"neighbours_ang": "2 Rh at 2.649, 3 Rh at 2.680, 6 Rh at 2.688, 1 Rh at 3.193", "bader_charge_e": -0.01}, "neighbours_ang": "2 Rh at 2.699, 2 Rh at 2.744, 2 Rh at 2.753, 2 Rh at 2.758, 2 Rh at 2.803, 1 Rh at 2.822, 1 Rh at 3.102, 1 Rh at 3.223", "move_off_the_site_ang": 0.1, "bader_charge_e": 1.21, "segregation_on_the_coarser_mesh_eV": -0.289}}, {"height_ang": -3.32, "segregation_energy_eV": {"r2SCAN": -0.102, "PBEsol": -0.083, "RPBE": -0.081}, "r2SCAN": {"without_the_guest": {"neighbours_ang": "3 Rh at 2.680, 9 Rh at 2.687", "bader_charge_e": 0.01}, "neighbours_ang": "6 Rh at 2.738, 2 Rh at 2.745, 1 Rh at 2.755, 2 Rh at 2.782, 1 Rh at 2.787", "move_off_the_site_ang": 0.04, "bader_charge_e": 1.2, "segregation_on_the_coarser_mesh_eV": -0.109}}, {"height_ang": -5.52, "segregation_energy_eV": {"r2SCAN": 0.054}, "r2SCAN": {"without_the_guest": {"neighbours_ang": "12 Rh at 2.687", "bader_charge_e": 0.0}, "neighbours_ang": "4 Rh at 2.738, 2 Rh at 2.742, 2 Rh at 2.757, 3 Rh at 2.761, 1 Rh at 2.767", "move_off_the_site_ang": 0.01, "bader_charge_e": 1.2, "segregation_on_the_coarser_mesh_eV": 0.049}}, {"height_ang": -7.71, "segregation_energy_eV": {"r2SCAN": 0.018}, "r2SCAN": {"without_the_guest": {"neighbours_ang": "12 Rh at 2.688", "bader_charge_e": 0.0}, "neighbours_ang": "6 Rh at 2.741, 6 Rh at 2.762", "move_off_the_site_ang": 0.0, "bader_charge_e": 1.2, "segregation_on_the_coarser_mesh_eV": 0.013}}, {"height_ang": -9.91, "role": "the reference", "stands_at_eV": 0.0, "r2SCAN": {"without_the_guest": {"neighbours_ang": "12 Rh at 2.688", "bader_charge_e": 0.0}, "neighbours_ang": "6 Rh at 2.741, 6 Rh at 2.761", "move_off_the_site_ang": 0.0, "bader_charge_e": 1.2}}], "change_in_the_fault's_energy_for_each_percent_of_those_sites_mJ_per_m2": {"about": "It's an estimate for dilute guests spread at random, with no segregation. One part sums the energies on the 6 atomic planes of Rh nearest the fault, and is uncertain by about 2.8, from the reference alone. The other is from the fault's own stress, as each per cent changes the lattice by +0.178%, taken as alike along all axes.", "r2SCAN": -18.0, "its_parts": {"from_the_sites": -17.5, "from_the_lattice": -0.5}}, "relaxation_volume_at_the_reference_from_the_cell's_pressure_r2SCAN_ang3": 7.3, "clean_fault_r2SCAN": {"energy_mJ_per_m2": 496, "expansion_along_the_normal_ang": 0.06, "volume_for_each_site_ang3": 13.77}, "perfect_crystal_r2SCAN": {"space_group": "Fm-3m (225)", "unstrained_cell_to_which_the_indices_refer": {"a_ang": 3.801, "b_ang": 3.801, "c_ang": 3.801, "alpha": 90.0, "beta": 90.0, "gamma": 90.0}, "bulk_modulus_at_fixed_shape_and_sites_GPa": 281}, "structures_r2SCAN": {"about": "The atoms are those nearest the guest, in Å from it, with z along the fault's normal.", "cell_ang": [[8.063, -4.655, 0.0], [0.0, 9.311, 0.0], [-0.591, 1.21, 22.007]], "at_a_height_of_-1.14_ang": ["Ca 0.000 0.000 0.000", "Rh -0.624 1.281 2.292", "Rh 0.797 -1.181 2.293", "Rh 1.360 -2.382 -0.087", "Rh -1.383 2.369 -0.090", "Rh 2.751 0.000 -0.116", "Rh 1.375 2.384 -0.116", "Rh -2.756 0.003 -0.120", "Rh -1.377 -2.388 -0.118", "Rh 1.361 -0.790 -2.318", "Rh -0.005 1.575 -2.318", "Rh -1.371 -0.791 -2.336", "Rh -1.929 -1.112 2.160", "Rh 2.064 1.193 2.170", "Rh -0.001 -3.086 -2.276", "Rh 2.667 1.541 -2.286", "Rh -2.674 1.544 -2.276", "Rh -0.591 -3.436 2.176", "Rh -3.273 1.209 2.176", "Rh 3.428 -1.109 2.179", "Rh 0.753 3.526 2.178", "Rh -0.596 -0.344 4.374", "Rh 2.096 -3.462 2.195", "Rh -1.950 3.546 2.195", "Rh 4.022 -2.323 -0.106", "Rh -0.002 4.646 -0.108", "Rh 2.687 -3.103 -2.295", "Rh -1.344 3.880 -2.296", "Rh 4.032 -0.782 -2.303", "Rh -2.698 -3.107 -2.302"], "at_the_reference": ["Ca 0.000 0.000 0.000", "Rh -1.370 -2.371 -0.001", "Rh 1.371 -2.372 0.001", "Rh 1.370 2.374 -0.002", "Rh 2.741 0.001 -0.001", "Rh -2.741 0.001 -0.001", "Rh -1.371 2.374 -0.002", "Rh 0.000 -1.588 2.258", "Rh 1.375 -0.791 -2.260", "Rh -1.375 0.795 2.259", "Rh -1.375 -0.793 -2.259", "Rh 1.377 0.796 2.258", "Rh 0.001 1.590 -2.259", "Rh -2.672 -1.541 2.187", "Rh 0.000 -3.084 -2.188", "Rh 2.671 -1.541 2.187", "Rh -2.671 1.543 -2.189", "Rh 0.000 3.086 2.186", "Rh 2.672 1.543 -2.188", "Rh 0.000 -4.654 -0.002", "Rh -4.032 -2.326 -0.001", "Rh -4.031 2.329 -0.001", "Rh 2.693 3.106 2.204", "Rh -2.693 -3.104 -2.206", "Rh 1.343 -3.884 2.204", "Rh 2.693 -3.104 -2.205", "Rh -4.036 0.781 2.203", "Rh -2.693 3.106 2.203", "Rh 4.036 -0.779 -2.205", "Rh -1.343 3.886 -2.206"]}, "run_times": ["r²SCAN relaxation of the perfect crystal, in the DFT code (1 atoms): 13 s on 8 vCPUs (AMD EPYC).", "r²SCAN single points of the perfect crystal, in the DFT code (10 atoms): 175 s on 8 vCPUs (AMD EPYC).", "r²SCAN relaxations and single points along a slip, in the DFT code, 2 runs (10 atoms): 179 to 1,861 s each on 16 vCPUs (AMD EPYC).", "a search of a guest's sites and forms on the learned potential PET-MAD (120 atoms): 39 s on 16 vCPUs (AMD EPYC).", "r²SCAN runs of the wide cell without a guest, in the DFT code, 2 runs (120 atoms): 186 to 1,125 s each on 16 vCPUs (AMD EPYC).", "r²SCAN relaxation and single point of a guest at one site, in the DFT code, 5 runs (120 atoms): 1,545 to 2,950 s each on 16 vCPUs (AMD EPYC, Intel Xeon).", "PBEsol search for the perfect crystal's volume, in the DFT code (1 atoms): 7 s on 8 vCPUs (AMD EPYC).", "PBEsol single points on r²SCAN's structures, in the DFT code, 3 runs (120 atoms): 738 to 1,882 s each on 16 vCPUs (AMD EPYC, Intel Xeon).", "RPBE search for the perfect crystal's volume, in the DFT code (1 atoms): 8 s on 8 vCPUs (AMD EPYC).", "RPBE single points on r²SCAN's structures, in the DFT code, 3 runs (120 atoms): 668 to 1,459 s each on 16 vCPUs (AMD EPYC, Intel Xeon)."]}